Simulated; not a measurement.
{"series": "The size of Ti on a site of Ge in crystals with a gap, at the charge 0", "what_changes": "the host", "about": "These values are gathered from the members' own records, and the series may have further members that aren't given here. A pair of members is compared in the methods that have both. The methods disagree on it if two put it in opposite orders, each by more than any stated margin, and it's otherwise too close to tell if one is within that margin. Signs are counted likewise. A percentage is null where the mean size is within the margin. Agreement between methods doesn't show that they're right.", "quantities": [{"quantity": "the relaxation volume, in Å³", "methods_and_checks": ["Plane-wave PAW DFT, from supercells' stresses, with each method on its own lattice. Against measurements, and as a share of their mean size, HSE06 missed the volumes of 12 dopants in Si, Ge, GaAs and diamond by 20% on average, the pressure shifts of 16 levels in Si, Ge, GaAs and InP by 19%, and the traceless dipoles of 6 defects in Si and diamond by 26%, with every clear sign right. Most of those levels' shifts are largely the band's own. No other host was checked, and so no oxide or nitride."], "members": [{"member": "germanium", "note": "This volume may depend on the supercell."}, {"member": "quartz-type GeO2", "HSE06": 11.4, "DD-r²SCAN": 10.6, "r²SCAN": 9.9}, {"member": "rutile GeO2", "HSE06": 3.3, "DD-r²SCAN": 3.5, "r²SCAN": 3.5}]}]}